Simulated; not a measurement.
{"formula": "Ba3PoO6", "space_group": "P2_1/c", "property": "band gap", "method": {"name": "HSE06, without phonons or spin–orbit coupling, but for the values that name the coupling", "program": "dft", "known_error": "In our tests on 150 semiconductors to which it gave 1 to 4 eV, HSE06 missed the measured gap by 0.3 eV on average, and was up to about 1 eV too narrow in ionic ones."}, "notes": ["The change that spin–orbit coupling makes to the gap is from HSE06 made self-consistent with it.", "Coordinates of k are in the reciprocal axes of the conventional cell.", "The remaining notes are on the crystal's structure and ground state.", "Nearly all the compounds of Po from which the hull is built are copies of like elements' compounds, so a missing competing phase is likelier than usual."], "structure": {"cell": {"a": 6.291, "b": 6.415, "c": 10.896, "beta": 124.69}, "sites": [["Ba", "2a", 0, 0, 0], ["Ba", "4e", 0.2604, 0.0377, 0.7491], ["Po", "2d", 0.5, 0, 0.5], ["O", "4e", 0.1888, 0.0396, 0.2824], ["O", "4e", 0.2831, 0.684, 0.0432], ["O", "4e", 0.3825, 0.2413, 0.0591]], "relaxed_in": "r²SCAN", "starting_structure": "a guess, made by putting other elements into another crystal's structure, with its cell estimated from like compounds, by learned potentials and a fit to DFT's volumes"}, "values": {"band_gap_eV": 3.31, "gap_type": "indirect", "valence_top_at": "zone-boundary point k = (0, 0.5, 0.5)", "conduction_bottom_at": "Γ", "least_direct_gap_eV": 3.47, "least_direct_gap_at": "Γ", "band_gap_with_spin_orbit_eV": 3.32, "least_direct_gap_with_spin_orbit_eV": 3.52}, "ground_state": {"method": "r²SCAN", "program": "dft", "energy_above_hull_meV_per_atom": 0, "band_gap_eV": 2.27, "band_gap_with_spin_orbit_eV": 2.29, "magnetic_order": "none"}, "notes_on_the_results": {"notes": ["The remaining notes are on the crystal's structure and ground state.", "An estimate puts this formula's other structure higher. It rests on a stored DFT result in the DFT code's r²SCAN+rVV10, shifted by a fit to the scale of the DFT code's r²SCAN. Only the shift depends on a structure that a learned potential relaxed."]}, "run_times": {"this_property": ["HSE06 single point with band energies, 2 runs (20 atoms): 15 s (12 k-points, bands at 1 k-point) and 43 s (36 k-points, bands at 10 k-points) on 16 vCPUs (Intel Xeon).", "HSE06+SOC single point with band energies (20 atoms, 12 k-points, bands at 1 k-point): 3.7 min on 32 vCPUs (Intel Xeon).", "Together these used 2.2 vCPU-hours."]}}